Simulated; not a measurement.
{"formula": "SrHAt", "space_group": "P4/nmm", "property": "relaxed structure and formation energy", "method": {"name": "r²SCAN+rVV10", "program": "our DFT code", "known_error": "On layered crystals in our tests, it missed measured formation enthalpies by 0.08 eV per atom and volumes by 1.9% on average."}, "notes": ["A learned potential took the relaxation's first steps, and DFT finished it. No distortion of lower symmetry was looked for, except any that an order of spins or orbitals brings, so the crystal may be unstable against one.", "The values with spin–orbit coupling rest on a further run, with no atom moved. All the others leave it out. In our tests on six compounds, our DFT code and VASP differed by 0.01 eV per atom on average in the coupling's effect on the formation energy.", "The hull is built from a list of measured and predicted phases of these elements, in the same method. Most of those were relaxed by a learned potential and then loosely by DFT, which in a few left the potential's cell as it was.", "The formation energy leaves out zero-point energy, which matters with so much hydrogen.", "Our list of phases has no other structure of this formula, so none was compared.", "Nearly all the compounds of At from which the hull is built are copies of like elements' compounds, so a missing competing phase is likelier than usual.", "Spin–orbit coupling, left out unless a result names it, is strong in At. In our r²SCAN tests it raised four astatides' formation energies by 0.2 eV per At atom, lowered KAtF₄'s by as much, and narrowed the astatides' gaps by up to 0.9 eV.", "Astatine has no stable isotope, so this crystal is radioactive.", "The gap in r²SCAN+rVV10 is typically 20 to 30% too narrow, by our tests.", "With spin–orbit coupling a gap in r²SCAN+rVV10 is usually too narrow, so it needn't be nearer the real one than the gap without."], "values": {"formation_energy_eV_per_atom": -1.247, "energy_above_hull_meV_per_atom": 0, "band_gap_eV": 3.24, "gap_is_direct": false, "least_direct_gap_eV": 3.64, "density_g_per_cm3": 5.95, "volume_Å3_per_atom": 27.8, "magnetic_order": "none", "formation_energy_with_spin_orbit_eV_per_atom": -1.172, "band_gap_with_spin_orbit_eV": 2.61, "least_direct_gap_with_spin_orbit_eV": 3.02, "dimensions_of_bonding": 2, "is_polar": false, "nearest_neighbours_Å": {"Sr–H": 2.51, "Sr–At": 3.48}, "neighbours": {"Sr": "4 H at 2.51 Å and 4 At at 3.48 Å [SrH₄At₄ square antiprism; 1 more At at 4.18 Å]", "H": "4 Sr at 2.51 Å", "At": "4 Sr at 3.48 Å"}, "shortest_distances_of_other_pairs_Å": {"Sr–Sr": 3.98}, "lowest_mixture_of_other_formulas": [{"formula": "Sr2H3At", "space_group": "P-3m1", "share_of_atoms": 0.667, "formation_energy_eV_per_atom": -0.96, "structure_is_by_analogy": true}, {"formula": "SrAt2", "space_group": "P-3m1", "share_of_atoms": 0.333, "formation_energy_eV_per_atom": -1.669, "structure_is_by_analogy": true}], "energy_above_that_mixture_meV_per_atom": -51}, "structure": {"origin_choice": 2, "cell": {"a": 4.338, "c": 8.863}, "sites": [["Sr", "2c", 0.25, 0.25, 0.1434], ["H", "2a", 0.75, 0.25, 0], ["At", "2c", 0.25, 0.25, 0.6717]], "relaxed_in": "r²SCAN+rVV10", "before_relaxation": {"source": "a guess, made by putting other elements into another crystal's structure, with its cell estimated from like compounds, by learned potentials and a fit to DFT's volumes", "space_group": "P4/nmm", "origin_choice": 2, "cell": {"a": 4.335, "c": 9.105}, "sites": [["Sr", "2c", 0.25, 0.25, 0.1365], ["H", "2a", 0.75, 0.25, 0], ["At", "2c", 0.25, 0.25, 0.6705]]}}, "notes_on_the_results": {"notes": ["Through its 4 H, Sr shares edges with 4 Sr, and corners with 4 Sr (Sr–H–Sr 119°). That count leaves out At.", "The strongest bonds, judged by their lengths, form layers, and the shortest contact between those is At–At at 4.32 Å.", "The formation energy is relative to fcc Sr (ferromagnetic in r²SCAN+rVV10, unlike the real metal; the moments lower that metal by about 8 meV per Sr atom), H₂ molecules and solid At₂ (a calculated form, as the solid has never been made).", "The relaxed crystal is itself among the listed phases, one built by analogy with a form of SrHI.", "No moments survive from a start with parallel spins.", "The band gap is indirect, from Z to M. The least direct gap lies at Z."]}, "run_times": {"relaxation_and_ground_state": ["The learned potential PET-MAD, first guess at the structure, which DFT may not use (6 atoms): 16 s on 4 vCPUs (AMD EPYC).", "Our DFT code, r²SCAN+rVV10 single point, 2 runs (6 atoms): 13 s (75 k-points) and 27 s (64 k-points, spin-polarised) on 4 vCPUs (Intel Xeon).", "Our DFT code, r²SCAN+rVV10 relaxation, 2 runs (6 atoms): 57 s (216 k-points, 5 steps) and 3.3 min (64 k-points, 28 steps) on 4 vCPUs (Intel Xeon).", "Our DFT code, r²SCAN+rVV10 single point with band energies, 2 runs (6 atoms, 64 k-points): 13 s (bands at 20 k-points) and 22 s (bands at 59 k-points) on 4 vCPUs (Intel Xeon).", "Our DFT code, r²SCAN+rVV10+SOC single point with band energies (6 atoms, 75 k-points, bands at 11 k-points): 56 s on 4 vCPUs (Intel Xeon).", "Our DFT code, r²SCAN+rVV10+SOC single point with band energies (6 atoms, 75 k-points, with a search for the band edges over many further k-points): 99 s on 16 vCPUs (Intel Xeon).", "Together these used 53 vCPU-minutes."]}}